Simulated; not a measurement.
{"material": "Cmc2₁ Rb₂Se₃(010) on R-3m NaInS₂(10-14)", "family": "junctions of semiconductors and insulators", "design": {"substrate": "NaInS2", "film": "Rb2Se3", "fit": 1}, "method": "One abrupt interface between two stoichiometric slabs in vacuum, at 0 K, with the film strained to the substrate. Indices are on the axes of each space group's standard setting. Each crystal was relaxed beforehand in r²SCAN+rVV10 in VASP. The learned potential PET-MAD ranked its faces and endings, and with D3 chose the arrangement, and but for magnetic metals and some other magnets set the film's thinning and inner displacements and each slab's far face, which DFT holds as they are. r²SCAN+rVV10 in our DFT code (PAW, 480 eV, dipole correction) relaxed up to 6 Å on each side of the interface, and the same atoms of each slab alone, for up to three pairs of endings. The values are those of the pair with the highest work of separation less the cost of its two cuts, which is the potential's less what the bare slabs gain in DFT. Band edges are those of the unstrained bulk crystals in HSE06, plus any spin–orbit shift from r²SCAN in VASP, lined up by the atoms' potentials in each slab's middle, and followed to the interface along any field there.", "check_against_measurements": {"summary": "The valence offsets were compared with published measurements on 103 pairs, whatever face was measured, and the conduction offsets on 40, many of them derived from measured gaps. They were 0.91 and 0.93 eV off (root mean square). Half of the valence offsets were within 0.38 eV, but 19 missed by over 1 eV, and the worst by 3.9 eV. Sorted afterwards, those with a face that is said to be made neutral by a partly filled plane, or with a warning of a field, did no better than predicting no change, and those with a gap of over 6 eV were about 1.2 eV off. The work and the dipole are unchecked. About a fifth of the library was added after this comparison: most of its magnets, ordered alloys and semimetals, every crystal of over 24 atoms, and those with Pr, Nd or a noble gas.", "properties": {"valence offset": {"bar": "missed, with a mean error in a change of 0.92 eV, against a bar of 0.35 and 1.76 for predicting no change", "least_change_taken_as_resolved": "0.95 eV"}, "conduction offset": {"bar": "missed, with a mean error in a change of 0.70 eV, against a bar of 0.35 and 1.42 for predicting no change", "least_change_taken_as_resolved": "0.95 eV"}}}, "known_limit": "Our DFT code often warns that a k-mesh, which is shifted off Γ, lacks the crystal's symmetry. For 107 bulk crystals with that warning, the HSE06 gaps were within 0.1 eV of VASP's. Its effect on the slabs is untested.", "warnings": ["Nothing tests how far the two crystals would react in time, or whether this interface could be grown. Other faces, endings or oxygen contents can give very different values."], "substrate": {"formula": "NaInS2", "space_group": "R-3m", "lattice_lengths_A": [3.808, 3.808, 19.697], "face": "(10-14)", "cells_in_the_ending": 1, "outer_planes_before_relaxing": "NaInS₂, NaInS₂ at 2.8 Å", "on_the_relaxed_bare_face": "each element's outermost atom lies at a depth of 0.0 Å for S, 0.2 Å for Na and 0.4 Å for In", "hse06_gap_eV": 2.8, "r2scan_rvv10_gap_without_spin_orbit_coupling_eV": 2.29, "spin_orbit_coupling_included": true, "bare_ionisation_energy_eV": 6.07, "bare_electron_affinity_eV": 3.27}, "film": {"formula": "Rb2Se3", "space_group": "Cmc2_1", "lattice_lengths_A": [7.808, 10.818, 7.88], "face": "(010)", "cells_in_the_ending": 1, "outer_planes_before_relaxing": "Rb₂, Se₂ at 0.9 Å, Se at 1.5 Å, Se at 2.3 Å", "on_the_relaxed_bare_face": "each element's outermost atom lies at a depth of 0.0 Å for Rb and 0.7 Å for Se", "note": "The lattice lengths are the unstrained crystal's, and the bare levels the strained film's.", "hse06_gap_eV": 1.54, "r2scan_rvv10_gap_without_spin_orbit_coupling_eV": 0.94, "spin_orbit_coupling_included": true, "bare_ionisation_energy_eV": 3.57, "bare_electron_affinity_eV": 2.02}, "fit": "1 cell of Rb₂Se₃(010) on 2 of NaInS₂(10-14), with [100] along [1-210], in 60.2 Å² and 106 atoms; the film is strained by +0.3% and −2.5% in the plane and +1.2% along its normal", "values": {"valence_offset_eV": 1.28, "conduction_offset_eV": 0.02, "work_of_separation_J_per_m2": 0.42, "shortest_distance_across_A": 3.02, "interface_dipole_eV": -1.23, "alignment": "between types I and II, as the two conduction edges are nearly level"}, "standard_errors": {}, "definitions": {"valence_offset_eV": "The film's valence edge less the substrate's.", "conduction_offset_eV": "The film's conduction edge less the substrate's.", "work_of_separation_J_per_m2": "The energy to part the interface into two relaxed slabs, with the film still strained.", "shortest_distance_across_A": "The shortest distance between an atom of the substrate and one of the film.", "interface_dipole_eV": "How far joining raises the film's levels against the substrate's, from where a common vacuum level puts them."}, "search": ["the learned potential PET-MAD, with D3's dispersion, relaxed 32 placings, and has a work of separation of 0.46 J/m² for this one", "NaInS₂ ends, before relaxing and in one cell of its face, in NaInS₂, NaInS₂ at 2.8 Å", "Rb₂Se₃ ends, before relaxing and in one cell of its face, in Rb₂, Se₂ at 0.9 Å, Se at 1.5 Å, Se at 2.3 Å"], "other_endings": [], "bonding": "shortest distance across 3.02 Å (Se–Na, the film's atom first); contacts within 1.17 times their covalent radii and 0.7 Å of both atoms' shortest: Se–Na 3.3 per nm² at 3.02 Å, Rb–S 5.0 per nm² at 3.19–3.69 Å, Rb–In 3.3 per nm² at 3.96–4.00 Å", "structure": {"cell_A": [[7.615, 0.0, 0.0], [0.0, 7.902, 0.0], [0.0, 0.0, 60.48]], "symbols": "S Na In S S Na In S S Na In S S Na In S S Na In S S Na In S S Na In S S Na In S S Na In S S Na In S S Na In S S Na In S S Na In S S Na In S Rb Rb Se Se Se Se Se Se Rb Rb Rb Rb Se Se Se Se Se Se Rb Rb Rb Rb Se Se Se Se Se Se Rb Rb Rb Rb Se Se Se Se Se Se Rb Rb Rb Rb Se Se Se Se Se Se Rb Rb", "substrate_atoms": 56, "positions_from_the_learned_potential_A": [[1.91, 6.94, 7.75], [3.81, 4.76, 7.91], [3.81, 0.69, 8.19], [1.9, 2.56, 8.05], [3.81, 0.84, 10.72], [1.9, 6.6, 10.66], [1.9, 2.69, 10.7], [3.81, 4.49, 10.79], [1.9, 2.69, 13.36], [3.81, 0.56, 13.46], [3.81, 4.51, 13.46], [1.9, 6.34, 13.56], [3.81, 4.52, 16.1], [1.9, 2.4, 16.2], [1.9, 6.35, 16.2], [3.81, 0.27, 16.3], [1.9, 6.36, 18.84], [3.81, 4.23, 18.94], [3.81, 0.28, 18.94], [1.9, 2.11, 19.04], [3.81, 0.31, 21.63], [1.9, 6.13, 21.73], [1.9, 2.08, 21.66], [3.79, 3.97, 21.65], [1.9, 2.19, 24.29], [7.61, 0.06, 24.86], [7.61, 4.1, 24.14], [1.9, 5.62, 24.91], [5.72, 6.94, 7.75], [0.0, 4.76, 7.91], [0.0, 0.69, 8.19], [5.71, 2.56, 8.05], [0.0, 0.84, 10.72], [5.71, 6.6, 10.66], [5.71, 2.69, 10.7], [7.62, 4.49, 10.79], [5.71, 2.69, 13.36], [7.62, 0.56, 13.46], [7.62, 4.51, 13.46], [5.71, 6.34, 13.56], [7.62, 4.52, 16.1], [5.71, 2.4, 16.2], [5.71, 6.35, 16.2], [7.62, 0.27, 16.3], [5.71, 6.36, 18.84], [7.62, 4.23, 18.94], [7.62, 0.28, 18.94], [5.71, 2.11, 19.04], [7.61, 0.31, 21.63], [5.71, 6.12, 21.67], [5.71, 2.09, 21.69], [0.01, 3.97, 21.65], [5.71, 2.3, 24.4], [3.82, 0.08, 24.88], [3.81, 4.09, 24.14], [5.7, 5.82, 24.47], [5.65, 6.81, 52.73], [1.84, 1.47, 52.67], [7.57, 4.18, 52.03], [3.73, 4.18, 52.03], [1.84, 5.56, 51.57], [5.65, 1.66, 50.63], [7.53, 0.25, 50.13], [3.76, 0.26, 50.13], [5.66, 5.19, 49.34], [1.84, 3.05, 49.19], [1.84, 6.96, 47.43], [5.65, 1.26, 47.25], [3.79, 4.22, 46.54], [7.51, 4.21, 46.54], [5.65, 5.61, 46.0], [1.84, 1.66, 45.15], [3.7, 0.26, 44.62], [7.6, 0.27, 44.61], [1.84, 5.21, 43.9], [5.65, 3.01, 43.72], [5.65, 6.96, 41.95], [1.84, 1.26, 41.77], [7.6, 4.22, 41.06], [3.7, 4.21, 41.06], [1.85, 5.61, 40.53], [5.65, 1.66, 39.67], [7.51, 0.26, 39.14], [3.79, 0.27, 39.13], [5.65, 5.21, 38.43], [1.84, 3.01, 38.24], [1.84, 6.96, 36.48], [5.65, 1.26, 36.3], [3.79, 4.22, 35.59], [7.51, 4.21, 35.58], [5.65, 5.61, 35.05], [1.84, 1.66, 34.19], [3.7, 0.26, 33.67], [7.6, 0.27, 33.66], [1.84, 5.21, 32.95], [5.65, 3.01, 32.77], [5.66, 7.03, 30.92], [1.85, 1.23, 30.75], [7.6, 4.23, 30.16], [3.72, 4.23, 30.18], [1.85, 5.61, 29.62], [5.68, 1.55, 28.49], [7.57, 0.21, 27.96], [3.78, 0.23, 27.97], [5.65, 5.22, 27.58], [1.86, 3.04, 27.43]], "relaxed_positions_A": [[1.91, 6.94, 7.75], [3.81, 4.76, 7.91], [3.81, 0.69, 8.19], [1.9, 2.56, 8.05], [3.81, 0.84, 10.72], [1.9, 6.6, 10.66], [1.9, 2.69, 10.7], [3.81, 4.49, 10.79], [1.9, 2.69, 13.36], [3.81, 0.56, 13.46], [3.81, 4.51, 13.46], [1.9, 6.34, 13.56], [3.81, 4.52, 16.1], [1.9, 2.4, 16.2], [1.9, 6.35, 16.2], [3.81, 0.27, 16.3], [1.9, 6.36, 18.84], [3.81, 4.23, 18.94], [3.81, 0.28, 18.94], [1.9, 2.11, 19.04], [3.81, 0.29, 21.62], [1.9, 6.12, 21.81], [1.9, 2.07, 21.67], [3.79, 3.95, 21.65], [1.9, 2.17, 24.3], [7.6, 0.06, 25.0], [7.61, 4.06, 24.15], [1.9, 5.62, 24.84], [5.72, 6.94, 7.75], [0.0, 4.76, 7.91], [0.0, 0.69, 8.19], [5.71, 2.56, 8.05], [0.0, 0.84, 10.72], [5.71, 6.6, 10.66], [5.71, 2.69, 10.7], [7.62, 4.49, 10.79], [5.71, 2.69, 13.36], [7.62, 0.56, 13.46], [7.62, 4.51, 13.46], [5.71, 6.34, 13.56], [7.62, 4.52, 16.1], [5.71, 2.4, 16.2], [5.71, 6.35, 16.2], [7.62, 0.27, 16.3], [5.71, 6.36, 18.84], [7.62, 4.23, 18.94], [7.62, 0.28, 18.94], [5.71, 2.11, 19.04], [7.61, 0.29, 21.62], [5.71, 6.11, 21.7], [5.71, 2.08, 21.69], [0.01, 3.95, 21.65], [5.71, 2.27, 24.38], [3.82, 0.07, 25.0], [3.81, 4.06, 24.15], [5.71, 5.78, 24.5], [5.66, 6.82, 52.75], [1.85, 1.48, 52.7], [7.58, 4.2, 52.06], [3.74, 4.19, 52.05], [1.86, 5.57, 51.6], [5.66, 1.67, 50.66], [7.54, 0.27, 50.15], [3.78, 0.27, 50.16], [5.67, 5.2, 49.37], [1.86, 3.06, 49.21], [1.86, 6.97, 47.45], [5.66, 1.27, 47.27], [3.81, 4.23, 46.56], [7.52, 4.22, 46.56], [5.66, 5.62, 46.03], [1.86, 1.67, 45.17], [3.71, 0.27, 44.64], [7.61, 0.28, 44.63], [1.86, 5.22, 43.93], [5.66, 3.02, 43.74], [5.66, 6.97, 41.98], [1.85, 1.27, 41.8], [7.61, 4.23, 41.09], [3.71, 4.22, 41.08], [1.86, 5.62, 40.55], [5.66, 1.67, 39.69], [7.52, 0.27, 39.17], [3.8, 0.28, 39.16], [5.66, 5.22, 38.45], [1.86, 3.02, 38.27], [1.86, 6.97, 36.5], [5.66, 1.27, 36.32], [3.81, 4.23, 35.61], [7.52, 4.22, 35.61], [5.66, 5.62, 35.08], [1.86, 1.67, 34.22], [3.71, 0.27, 33.69], [7.61, 0.28, 33.68], [1.86, 5.22, 32.98], [5.66, 3.02, 32.79], [5.67, 7.05, 30.96], [1.86, 1.22, 30.81], [7.61, 4.22, 30.2], [3.72, 4.23, 30.21], [1.86, 5.62, 29.65], [5.68, 1.58, 28.51], [7.57, 0.22, 28.01], [3.77, 0.23, 28.01], [5.66, 5.24, 27.65], [1.87, 3.05, 27.49]], "largest_force_eV_per_A": 0.034}, "run_times": ["structure search with the learned potential PET-MAD and D3 (106 atoms): 134 s on 16 vCPUs (Intel Xeon).", "r²SCAN+rVV10 potentials and edges of a bulk crystal in our DFT code, 2 runs (4 to 10 atoms): 4 to 10 s each on 16 vCPUs (AMD EPYC).", "HSE06 band edges of a bulk crystal in our DFT code, 2 runs (4 to 10 atoms): 7 to 28 s each on 16 vCPUs (AMD EPYC).", "r²SCAN+rVV10 relaxation of a slab in our DFT code, 3 runs (50 to 106 atoms): 19 to 134 s each on 16 vCPUs (AMD EPYC).", "r²SCAN+rVV10 single point of a slab in our DFT code, 3 runs (50 to 106 atoms): 38 to 158 s each on 16 vCPUs (AMD EPYC)."]}